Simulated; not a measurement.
{"series": "O replaced by 2 X (4.1 per nm², or 1 for each (1×1) cell of the unreconstructed face), on bare α-Al₂O₃(1-102)", "what_changes": "the halogen X", "about": "These values are gathered from the members' own records, and the series may have further members that aren't given here. A pair of members is compared in the methods that have both. The methods disagree on it if two put it in opposite orders, each by more than any stated margin, and it's otherwise too close to tell if one is within that margin. Signs are counted likewise. A percentage is null where the mean size is within the margin. Agreement between methods doesn't show that they're right.", "quantities": [{"quantity": "the mean energy of O(surface) + 2 HX(g) → 2 X(surface) + H₂O(g), in eV", "methods_and_checks": ["r²SCAN+rVV10, on the lowest structures that a search on learned potentials and DFT's relaxations found. A mean or a change counts from the starting surface. RPBE, rev-vdW-DF2 and HSE06 are single points on the r²SCAN+rVV10 structures and lattice, and of those only rev-vdW-DF2 has dispersion. The cell keeps the untreated lattice, so a modified layer can be strained. Energies have no zero-point, thermal or spin–orbit terms, and none is a barrier. These values haven't been checked against measurements."], "members": [{"member": "F", "note": "Back bonds broken in the cell, besides those of the atoms that were exchanged: 7. Added atoms that lie beneath a neighbour: 1. Atoms other than H, N, O, S and halogens that lie over 1.2 Å from the starting places that they best match: 2 Al (up to 6.0 Å; 2 lifted by over 1.5 Å, and at most 1.9). New bonds among the surface's own atoms: 6 Al–O.", "r²SCAN+rVV10": -2.35, "RPBE": -1.95, "rev-vdW-DF2": -2.11, "HSE06": -2.13}, {"member": "Cl", "note": "Back bonds broken in the cell, besides those of the atoms that were exchanged: 12. Added atoms that lie beneath a neighbour: 0. Atoms other than H, N, O, S and halogens that lie over 1.2 Å from the starting places that they best match: 4 Al (up to 7.5 Å; 1 lifted by over 1.5 Å, and at most 2.9). New bonds among the surface's own atoms: 7 Al–O.", "r²SCAN+rVV10": -1.17, "RPBE": -0.8, "rev-vdW-DF2": -1.08, "HSE06": -0.96}, {"member": "Br", "note": "Back bonds broken in the cell, besides those of the atoms that were exchanged: 12. Added atoms that lie beneath a neighbour: 0. Atoms other than H, N, O, S and halogens that lie over 1.2 Å from the starting places that they best match: 4 Al (up to 7.4 Å; 1 lifted by over 1.5 Å, and at most 2.9). New bonds among the surface's own atoms: 7 Al–O.", "r²SCAN+rVV10": -1.01, "RPBE": -0.53, "rev-vdW-DF2": -0.91, "HSE06": -0.76}], "agreement": {"margin": 0.03, "all methods": {"on_each_member's_sign": {"agree": 3, "disagree": 0}, "on_each_pair's_order": {"agree": 3, "disagree": 0}}, "RPBE against r²SCAN+rVV10": {"on_each_member's_sign": {"agree": 3, "disagree": 0}, "on_each_pair's_order": {"agree": 3, "disagree": 0}, "mean_difference": 0.417, "mean_absolute_difference_as_percent_of_the_mean_size": 27.6, "mean_absolute_difference_in_changes_between_members_as_percent_of_their_mean_size": 8.2}, "rev-vdW-DF2 against r²SCAN+rVV10": {"on_each_member's_sign": {"agree": 3, "disagree": 0}, "on_each_pair's_order": {"agree": 3, "disagree": 0}, "mean_difference": 0.143, "mean_absolute_difference_as_percent_of_the_mean_size": 9.5, "mean_absolute_difference_in_changes_between_members_as_percent_of_their_mean_size": 11.2}, "HSE06 against r²SCAN+rVV10": {"on_each_member's_sign": {"agree": 3, "disagree": 0}, "on_each_pair's_order": {"agree": 3, "disagree": 0}, "mean_difference": 0.227, "mean_absolute_difference_as_percent_of_the_mean_size": 15.0, "mean_absolute_difference_in_changes_between_members_as_percent_of_their_mean_size": 3.0}}}, {"quantity": "the rise of the vacuum level over the slab's inside, in eV", "methods_and_checks": ["r²SCAN+rVV10, on the lowest structures that a search on learned potentials and DFT's relaxations found. A mean or a change counts from the starting surface. RPBE, rev-vdW-DF2 and HSE06 are single points on the r²SCAN+rVV10 structures and lattice, and of those only rev-vdW-DF2 has dispersion. The cell keeps the untreated lattice, so a modified layer can be strained. Energies have no zero-point, thermal or spin–orbit terms, and none is a barrier. These values haven't been checked against measurements. A rebuilt layer's shift of levels depends on the structure that its search ended in, which all the methods share. In 76 such layers a second search moved it by a mean 22% (0.24 eV) in r²SCAN+rVV10, and by up to 2 eV, with a change of sign. It moved 78 plain overlayers' shifts by a mean 4%, and seven of those by 0.05 to 0.5 eV."], "members": [{"member": "F", "r²SCAN+rVV10": 1.51, "RPBE": 1.49, "rev-vdW-DF2": 1.43, "HSE06": 1.6}, {"member": "Cl", "r²SCAN+rVV10": 1.68, "RPBE": 1.66, "rev-vdW-DF2": 1.54, "HSE06": 1.76}, {"member": "Br", "r²SCAN+rVV10": 1.66, "RPBE": 1.6, "rev-vdW-DF2": 1.48, "HSE06": 1.72}], "agreement": {"margin": 0.03, "all methods": {"on_each_member's_sign": {"agree": 3, "disagree": 0}, "on_each_pair's_order": {"agree": 2, "disagree": 0, "too_close_to_tell": 1}}, "RPBE against r²SCAN+rVV10": {"on_each_member's_sign": {"agree": 3, "disagree": 0}, "on_each_pair's_order": {"agree": 2, "disagree": 0, "too_close_to_tell": 1}, "mean_difference": -0.0333, "mean_absolute_difference_as_percent_of_the_mean_size": 2.1, "mean_absolute_difference_in_changes_between_members_as_percent_of_their_mean_size": 23.5}, "rev-vdW-DF2 against r²SCAN+rVV10": {"on_each_member's_sign": {"agree": 3, "disagree": 0}, "on_each_pair's_order": {"agree": 2, "disagree": 0, "too_close_to_tell": 1}, "mean_difference": -0.133, "mean_absolute_difference_as_percent_of_the_mean_size": 8.2, "mean_absolute_difference_in_changes_between_members_as_percent_of_their_mean_size": 58.8}, "HSE06 against r²SCAN+rVV10": {"on_each_member's_sign": {"agree": 3, "disagree": 0}, "on_each_pair's_order": {"agree": 2, "disagree": 0, "too_close_to_tell": 1}, "mean_difference": 0.0767, "mean_absolute_difference_as_percent_of_the_mean_size": 4.7, "mean_absolute_difference_in_changes_between_members_as_percent_of_their_mean_size": 17.6}}}, {"quantity": "the energy to take off AlX₃(g), in eV", "methods_and_checks": ["r²SCAN+rVV10. Each value is one local removal from the lowest structure that a search found, with ligands from within 5 Å. What stays behind was only relaxed, so a value is an upper bound, and can jump by several eV between members with the atom that was within reach and how well its hole heals. All the methods share those structures, so their agreement doesn't make such a jump a trend in etching. None has been checked against a measurement. RPBE, rev-vdW-DF2 and HSE06 are single points on the r²SCAN+rVV10 structures and lattice, and of those only rev-vdW-DF2 has dispersion. The cell keeps the untreated lattice, so a modified layer can be strained. Energies have no zero-point, thermal or spin–orbit terms, and none is a barrier."], "members": [{"member": "F", "note": "Bonds cut: 4 Al–O and 6 Al–F. It had 1 of its 3 ligands, and took 2 from other atoms. With the rest in its lowest known form it would be 4.87 eV in r²SCAN+rVV10.", "r²SCAN+rVV10": 5.31, "RPBE": 2.8, "rev-vdW-DF2": 4.47, "HSE06": 4.22}, {"member": "Cl", "note": "Bonds cut: 3 Al–O and 2 Al–Cl. It had 3 of its 3 ligands already.", "r²SCAN+rVV10": 3.81, "RPBE": 1.5, "rev-vdW-DF2": 3.45, "HSE06": 2.64}, {"member": "Br", "note": "Bonds cut: 3 Al–O and 3 Al–Br. It had 3 of its 3 ligands already. With the rest in its lowest known form it would be 2.25 eV in r²SCAN+rVV10.", "r²SCAN+rVV10": 3.29, "RPBE": 0.68, "rev-vdW-DF2": 2.92, "HSE06": 2.0}], "agreement": {"margin": 0.03, "all methods": {"on_each_member's_sign": {"agree": 3, "disagree": 0}, "on_each_pair's_order": {"agree": 3, "disagree": 0}}, "RPBE against r²SCAN+rVV10": {"on_each_member's_sign": {"agree": 3, "disagree": 0}, "on_each_pair's_order": {"agree": 3, "disagree": 0}, "mean_difference": -2.48, "mean_absolute_difference_as_percent_of_the_mean_size": 59.9, "mean_absolute_difference_in_changes_between_members_as_percent_of_their_mean_size": 14.9}, "rev-vdW-DF2 against r²SCAN+rVV10": {"on_each_member's_sign": {"agree": 3, "disagree": 0}, "on_each_pair's_order": {"agree": 3, "disagree": 0}, "mean_difference": -0.523, "mean_absolute_difference_as_percent_of_the_mean_size": 12.7, "mean_absolute_difference_in_changes_between_members_as_percent_of_their_mean_size": 23.8}, "HSE06 against r²SCAN+rVV10": {"on_each_member's_sign": {"agree": 3, "disagree": 0}, "on_each_pair's_order": {"agree": 3, "disagree": 0}, "mean_difference": -1.18, "mean_absolute_difference_as_percent_of_the_mean_size": 28.6, "mean_absolute_difference_in_changes_between_members_as_percent_of_their_mean_size": 9.9}}}]}